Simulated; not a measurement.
{"formula": "K2BaCaSb2", "space_group": "Pmc2_1", "property": "orbital make-up of the electronic states", "method": {"name": "r²SCAN+rVV10, with Löwdin's projections of the states", "program": "our DFT code", "known_error": "In our tests on 61 crystals, our DFT code and VASP agreed within 0.05 eV on a centre and 1 point on a share nine times in ten, but another choice of orbitals often changes a share by 10 to 60% of itself, and typically moves a centre by 0.1 eV, or by 0.3 for an early metal's d and 0.7 for a metal's p."}, "notes": ["Our DFT code projects the states on free atoms' orbitals, made orthogonal by Löwdin's method, and our own script averages over energy, so counts and shares are approximate.", "A shell's centre is the mean energy of the middle 80% of its filled states, over all its element's atoms, and its marks are the means around their 10% and 90% points. Its count includes its share of the bonds, so a formally empty shell has one too.", "Energies are from the valence-band top, and states are counted down to −17 eV. A shell may have gaps between its marks, so its centre is a mean and needn't be a level. Weight in a distant band can pull a mark far out, and the centre too.", "The shares of the highest filled and the lowest empty state are means over any states that are degenerate with them. Those within 0.3 eV can differ, since a flatter band nearby can outweigh that state.", "The rest of the states lies in shells that aren't named, such as most elements' outer s, or in no orbital, as between the atoms. Most metals' empty p shells aren't projected on, so their neighbours' counts and shares take in part of that weight.", "The empty d shells of Ba and Ca are projected on for the shares, and not for the counts.", "The d shells of Ba and Ca are wide enough to take in part of the neighbours' states, so their weight in the filled states can be too high.", "These states are calculated without spin–orbit coupling, which would split Ba 5p and Sb 5p.", "The remaining notes are on the crystal's structure and ground state.", "The gap in r²SCAN+rVV10 is typically 20 to 30% too narrow, by our tests.", "With spin–orbit coupling a gap in r²SCAN+rVV10 is usually too narrow, so it needn't be nearer the real one than the gap without."], "structure": {"cell": {"a": 5.302, "b": 10.069, "c": 8.64}, "sites": [["K", "2a", 0, 0.1587, 0], ["K", "2b", 0.5, 0.0799, 0.3129], ["Ba", "2a", 0, 0.4434, 0.343], ["Ca", "2b", 0.5, 0.3155, 0.6909], ["Sb", "2a", 0, 0.1758, 0.5961], ["Sb", "2b", 0.5, 0.3864, 0.0562]], "relaxed_in": "r²SCAN+rVV10", "starting_structure": "a guess, made by putting other elements into another crystal's structure, and relaxing or resizing it with learned potentials"}, "values": {"filled_shells": {"K 3p": {"electrons_per_atom": 6.0, "centre_eV": -14.57, "lower_mark_eV": -14.8, "upper_mark_eV": -14.3}, "Ba 5p": {"electrons_per_atom": 6.0, "centre_eV": -13.26, "lower_mark_eV": -13.4, "upper_mark_eV": -13.1}, "Sb 5s": {"electrons_per_atom": 1.8, "centre_eV": -7.62, "lower_mark_eV": -7.8, "upper_mark_eV": -7.5}, "Sb 5p": {"electrons_per_atom": 4.9, "centre_eV": -0.73, "lower_mark_eV": -1.6, "upper_mark_eV": -0.3}}, "shares_within_0.3_eV_of_the_valence_band_top_percent": {"Sb 5p": 82, "Ca 3d": 7, "Ba 5d": 6, "the rest": 5}, "shares_within_0.3_eV_of_the_conduction_band_bottom_percent": {"Ba 5d": 58, "Ca 3d": 9, "Sb 5p": 7, "Sb 5s": 3, "the rest": 22}, "shares_of_the_highest_filled_state_percent": {"Sb 5p": 84, "Ca 3d": 10, "Ba 5d": 3, "the rest": 4}, "shares_of_the_lowest_empty_state_percent": {"Ba 5d": 40, "Sb 5s": 12, "Sb 5p": 5, "Ca 3d": 5, "the rest": 39}}, "ground_state": {"method": "r²SCAN+rVV10", "program": "our DFT code", "energy_above_hull_meV_per_atom": 0, "magnetic_order": "none"}, "notes_on_the_results": {"notes": ["The highest energy at which K 3p holds most of the states is −14.28 eV, and the next band begins 0.85 eV above that. The highest energy at which Ba 5p holds most of the states is −13.08 eV, and the next band begins 5.05 eV above that."]}, "run_times": {"this_property": ["Our DFT code, r²SCAN+rVV10 single point with density of states, 2 runs (12 atoms, 45 k-points, 462-point k-mesh for the density of states): 73 s to 1.7 min each on 16 vCPUs (Intel Xeon).", "Of these, the runs added for the analysis of the shells (methods run: r²SCAN+rVV10) used 19 vCPU-minutes.", "Of these, the runs added for the analysis of the band edges (methods run: r²SCAN+rVV10) used 28 vCPU-minutes.", "A calculation may also rest on runs that weren't added for it."]}}